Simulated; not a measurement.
{"material": "I4/mmm Ba₂ZrO₄(001) on I4mm Pb₂ZrTiO₆(110) [perovskite (100)]", "family": "junctions of semiconductors and insulators", "design": {"substrate": "Pb2ZrTiO6", "film": "Ba2ZrO4", "fit": 1}, "method": "One abrupt interface between two stoichiometric slabs in vacuum, at 0 K, with the film strained to the substrate. Indices are on the axes of each space group's standard setting. Each crystal was relaxed beforehand in r²SCAN+rVV10 in VASP. The learned potential PET-MAD ranked its faces and endings, and with D3 chose the arrangement, and but for magnetic metals and some other magnets set the film's thinning and inner displacements and each slab's far face, which DFT holds as they are. r²SCAN+rVV10 in our DFT code (PAW, 480 eV, dipole correction) relaxed up to 6 Å on each side of the interface, and the same atoms of each slab alone, for up to three pairs of endings. The values are those of the pair with the highest work of separation less the cost of its two cuts, which is the potential's less what the bare slabs gain in DFT. Band edges are those of the unstrained bulk crystals in HSE06, plus any spin–orbit shift, lined up by the atoms' potentials in each slab's middle, and followed to the interface along any field there. The spin–orbit shifts of Pb₂ZrTiO₆ are HSE06's own, on that build. They're how far the whole zone's edges move, against the mean potential, when the coupling is turned on. The spin–orbit shifts of Ba₂ZrO₄ are from r²SCAN in VASP.", "check_against_measurements": {"summary": "The valence offsets were compared with published measurements on 103 pairs, whatever face was measured, and the conduction offsets on 40, many of them derived from measured gaps. They were 0.91 and 0.93 eV off (root mean square). Half of the valence offsets were within 0.38 eV, but 19 missed by over 1 eV, and the worst by 3.9 eV. Sorted afterwards, those with a face that is said to be made neutral by a partly filled plane, or with a warning of a field, did no better than predicting no change, and those with a gap of over 6 eV were about 1.2 eV off. The work and the dipole are unchecked. About a fifth of the library was added after this comparison: most of its magnets, ordered alloys and semimetals, every crystal of over 24 atoms, and those with Pr, Nd or a noble gas.", "properties": {"valence offset": {"bar": "missed, with a mean error in a change of 0.92 eV, against a bar of 0.35 and 1.76 for predicting no change", "least_change_taken_as_resolved": "0.95 eV"}, "conduction offset": {"bar": "missed, with a mean error in a change of 0.70 eV, against a bar of 0.35 and 1.42 for predicting no change", "least_change_taken_as_resolved": "0.95 eV"}}}, "known_limit": "Our DFT code often warns that a k-mesh, which is shifted off Γ, lacks the crystal's symmetry. For 107 bulk crystals with that warning, the HSE06 gaps were within 0.1 eV of VASP's. Its effect on the slabs is untested.", "warnings": ["Pb₂ZrTiO₆ is a small ordered cell, which stands for a crystal whose mixed atoms are usually disordered. Its gap and band edges may differ from a random one's by a few tenths of an eV.", "Nothing tests how far the two crystals would react in time, or whether this interface could be grown. Other faces, endings or oxygen contents can give very different values."], "caution": "Some of these results are doubtful; see the notes after them.", "substrate": {"formula": "Pb2ZrTiO6", "space_group": "I4mm", "lattice_lengths_A": [5.683, 5.683, 8.287], "face": "(110)", "cells_in_the_ending": 1, "outer_planes_before_relaxing": "ZrTiO₄, Pb₂O₂ at 2.0 Å", "on_the_relaxed_bare_face": "each element's outermost atom lies at a depth of 0.0 Å for O, 0.1 Å for Zr, 0.2 Å for Ti and 1.7 Å for Pb", "hse06_gap_eV": 3.11, "r2scan_rvv10_gap_without_spin_orbit_coupling_eV": 2.58, "spin_orbit_coupling_included": true, "bare_ionisation_energy_eV": 5.81, "bare_electron_affinity_eV": 2.7}, "film": {"formula": "Ba2ZrO4", "space_group": "I4/mmm", "lattice_lengths_A": [4.182, 4.182, 13.431], "face": "(001)", "cells_in_the_ending": 1, "outer_planes_before_relaxing": "BaO, ZrO₂ at 2.1 Å", "on_the_relaxed_bare_face": "each element's outermost atom lies at a depth of 0.0 Å for O, 0.0 Å for Ba and 2.1 Å for Zr", "note": "The lattice lengths are the unstrained crystal's, and the bare levels the strained film's.", "hse06_gap_eV": 4.61, "r2scan_rvv10_gap_without_spin_orbit_coupling_eV": 3.61, "spin_orbit_coupling_included": true, "bare_ionisation_energy_eV": 4.54, "bare_electron_affinity_eV": -0.07}, "fit": "2 cells of Ba₂ZrO₄(001) on 1 of Pb₂ZrTiO₆(110), with [110] along [1-11], in 33.3 Å² and 92 atoms; the film is strained by −0.9% and −3.9% in the plane and +1.9% along its normal", "values": {"valence_offset_eV": -0.86, "conduction_offset_eV": 0.63, "work_of_separation_J_per_m2": 2.77, "shortest_distance_across_A": 1.96, "interface_dipole_eV": -2.14, "alignment": "straddling (type I), with the lower conduction edge in Pb₂ZrTiO₆ and the higher valence edge in Pb₂ZrTiO₆"}, "standard_errors": {}, "definitions": {"valence_offset_eV": "The film's valence edge less the substrate's.", "conduction_offset_eV": "The film's conduction edge less the substrate's.", "work_of_separation_J_per_m2": "The energy to part the interface into two relaxed slabs, with the film still strained.", "shortest_distance_across_A": "The shortest distance between an atom of the substrate and one of the film.", "interface_dipole_eV": "How far joining raises the film's levels against the substrate's, from where a common vacuum level puts them."}, "search": ["the learned potential PET-MAD, with D3's dispersion, relaxed 32 placings of 2 pairs of endings, and has a work of separation of 2.76 J/m² for this one", "Pb₂ZrTiO₆ ends, before relaxing and in one cell of its face, in ZrTiO₄, Pb₂O₂ at 2.0 Å", "Ba₂ZrO₄ ends, before relaxing and in one cell of its face, in BaO, ZrO₂ at 2.1 Å", "Pb₂ZrTiO₆'s indices are on its ordered cell's axes, and its (110) is the (100) face of its parent perovskite"], "other_endings": [], "bonding": "shortest distance across 1.96 Å (O–Ti, the film's atom first); contacts within 1.17 times their covalent radii and 0.7 Å of both atoms' shortest: O–Ti 3.0 per nm² at 1.96 Å, O–Zr 3.0 per nm² at 2.09 Å, Ba–O 24.0 per nm² at 2.78–3.02 Å", "structure": {"cell_A": [[5.772, 0.0, 0.0], [-0.177, 5.769, 0.0], [0.0, 0.0, 51.2]], "symbols": "O Pb Pb O Zr Ti O O O O O Pb Pb O Zr Ti O O O O O Pb Pb O Zr Ti O O O O O Pb Pb O Zr Ti O O O O O Pb Pb O Zr Ti O O O O O Ba Zr O O Ba O O Ba Zr O O Ba O O Ba Zr O O Ba O O Ba Zr O O Ba O O Ba Zr O O Ba O O Ba Zr O O Ba O", "substrate_atoms": 50, "positions_from_the_learned_potential_A": [[4.8, 1.56, 6.57], [4.1, 3.86, 6.67], [1.29, 1.42, 6.6], [1.71, 3.7, 6.7], [4.5, 1.13, 8.57], [1.47, 4.09, 8.52], [3.43, 2.86, 8.62], [-0.03, 5.16, 8.46], [2.82, 5.53, 8.49], [0.63, 2.26, 8.67], [1.75, 3.92, 10.53], [1.43, 1.33, 10.68], [4.19, 4.09, 10.63], [4.72, 1.11, 10.65], [1.51, 4.14, 12.61], [4.49, 1.24, 12.61], [0.11, 5.5, 12.61], [3.18, 2.52, 12.61], [0.28, 2.45, 12.61], [3.16, 5.42, 12.61], [4.69, 1.05, 14.56], [4.25, 4.28, 14.62], [1.45, 1.39, 14.62], [1.72, 3.93, 14.68], [4.48, 1.25, 16.63], [1.52, 4.12, 16.63], [3.08, 2.61, 16.63], [0.2, 5.4, 16.63], [3.07, 5.33, 16.63], [0.36, 2.53, 16.63], [1.72, 3.93, 18.58], [1.45, 1.39, 18.64], [4.25, 4.28, 18.64], [4.69, 1.05, 18.7], [1.5, 4.14, 20.65], [4.49, 1.24, 20.64], [0.08, 5.46, 20.64], [3.21, 2.54, 20.64], [0.31, 2.42, 20.64], [3.14, 5.44, 20.65], [4.7, 1.06, 22.58], [4.21, 4.27, 22.64], [1.45, 1.43, 22.65], [1.74, 3.9, 22.71], [4.51, 1.21, 24.65], [1.53, 4.11, 24.72], [3.11, 2.62, 24.72], [0.18, 5.38, 24.69], [3.01, 5.38, 24.64], [0.35, 2.55, 24.65], [1.6, 4.05, 44.63], [1.69, 1.17, 44.55], [1.6, 4.05, 42.54], [0.19, 2.61, 42.52], [3.08, 2.6, 42.54], [1.69, 1.17, 40.48], [1.6, 4.05, 40.36], [1.69, 1.16, 37.84], [1.6, 4.05, 37.73], [1.69, 1.16, 35.69], [3.09, 2.61, 35.69], [0.2, 2.6, 35.69], [1.6, 4.05, 33.65], [1.69, 1.16, 33.54], [1.61, 4.03, 30.97], [1.69, 1.17, 30.9], [1.6, 4.05, 28.86], [0.02, 2.78, 28.83], [2.93, 2.43, 28.84], [1.67, 1.18, 26.68], [1.6, 4.05, 26.67], [4.57, 1.16, 44.63], [4.49, 4.05, 44.55], [4.57, 1.16, 42.54], [2.99, 5.5, 42.52], [0.11, 5.49, 42.54], [4.49, 4.05, 40.48], [4.57, 1.17, 40.36], [4.49, 4.05, 37.84], [4.58, 1.16, 37.73], [4.49, 4.05, 35.69], [0.11, 5.49, 35.69], [3.0, 5.49, 35.69], [4.58, 1.16, 33.65], [4.49, 4.04, 33.54], [4.56, 1.17, 30.99], [4.49, 4.05, 30.88], [4.57, 1.16, 28.88], [3.2, 5.29, 28.83], [0.28, 5.65, 28.88], [4.46, 4.06, 26.69], [4.61, 1.12, 26.73]], "relaxed_positions_A": [[4.8, 1.56, 6.57], [4.1, 3.86, 6.67], [1.29, 1.42, 6.6], [1.71, 3.7, 6.7], [4.5, 1.13, 8.57], [1.47, 4.09, 8.52], [3.43, 2.86, 8.62], [-0.03, 5.16, 8.46], [2.82, 5.53, 8.49], [0.63, 2.26, 8.67], [1.75, 3.92, 10.53], [1.43, 1.33, 10.68], [4.19, 4.09, 10.63], [4.72, 1.11, 10.65], [1.51, 4.14, 12.61], [4.49, 1.24, 12.61], [0.11, 5.5, 12.61], [3.18, 2.52, 12.61], [0.28, 2.45, 12.61], [3.16, 5.42, 12.61], [4.69, 1.05, 14.56], [4.25, 4.28, 14.62], [1.45, 1.39, 14.62], [1.72, 3.93, 14.68], [4.48, 1.25, 16.63], [1.52, 4.12, 16.63], [3.08, 2.61, 16.63], [0.2, 5.4, 16.63], [3.07, 5.33, 16.63], [0.36, 2.53, 16.63], [1.72, 3.93, 18.58], [1.45, 1.39, 18.64], [4.25, 4.28, 18.64], [4.69, 1.05, 18.7], [1.5, 4.14, 20.65], [4.49, 1.24, 20.64], [0.08, 5.47, 20.64], [3.21, 2.53, 20.64], [0.3, 2.43, 20.64], [3.14, 5.43, 20.65], [4.7, 1.06, 22.58], [4.21, 4.27, 22.64], [1.45, 1.42, 22.64], [1.74, 3.9, 22.72], [4.52, 1.21, 24.65], [1.53, 4.11, 24.71], [3.11, 2.62, 24.74], [0.18, 5.38, 24.69], [3.01, 5.38, 24.65], [0.34, 2.55, 24.66], [1.6, 4.04, 44.63], [1.7, 1.16, 44.55], [1.6, 4.05, 42.54], [0.19, 2.61, 42.53], [3.08, 2.6, 42.55], [1.69, 1.16, 40.48], [1.6, 4.05, 40.37], [1.69, 1.16, 37.84], [1.6, 4.05, 37.73], [1.69, 1.16, 35.7], [3.09, 2.6, 35.7], [0.2, 2.6, 35.7], [1.6, 4.05, 33.66], [1.69, 1.16, 33.55], [1.61, 4.03, 30.98], [1.69, 1.17, 30.89], [1.6, 4.05, 28.86], [0.03, 2.77, 28.83], [2.93, 2.44, 28.84], [1.67, 1.18, 26.68], [1.6, 4.05, 26.68], [4.57, 1.16, 44.63], [4.49, 4.05, 44.55], [4.58, 1.16, 42.54], [2.99, 5.5, 42.53], [0.11, 5.49, 42.55], [4.49, 4.05, 40.48], [4.57, 1.16, 40.37], [4.49, 4.04, 37.84], [4.58, 1.16, 37.73], [4.49, 4.04, 35.7], [0.11, 5.49, 35.7], [3.0, 5.49, 35.7], [4.58, 1.16, 33.66], [4.49, 4.04, 33.55], [4.57, 1.16, 31.0], [4.49, 4.04, 30.88], [4.58, 1.16, 28.88], [3.19, 5.3, 28.84], [0.28, 5.65, 28.88], [4.47, 4.06, 26.69], [4.61, 1.13, 26.74]], "largest_force_eV_per_A": 0.027}, "notes_on_the_results": {"warnings": ["In the slab of Ba₂ZrO₄, the elements' potentials have shifted from the bulk's by amounts that differ by 0.36 eV, and their mean places its edges.", "The comparison with measurements had no search of the whole zone, and took every spin–orbit shift from r²SCAN, so it doesn't test how the edges of Pb₂ZrTiO₆ are found here."]}, "run_times": ["structure search with the learned potential PET-MAD and D3 (92 atoms): 247 s on 16 vCPUs (AMD EPYC).", "r²SCAN+rVV10 potentials and edges of a bulk crystal in our DFT code, 2 runs (7 to 10 atoms): 7 to 8 s each on 16 vCPUs (AMD EPYC).", "HSE06 band edges of a bulk crystal in our DFT code, 2 runs (7 to 10 atoms): 9 to 39 s each on 16 vCPUs (AMD EPYC, Intel Xeon).", "r²SCAN+rVV10 relaxation of a slab in our DFT code, 3 runs (42 to 92 atoms): 52 to 357 s each on 16 vCPUs (Intel Xeon).", "r²SCAN+rVV10 single point of a slab in our DFT code, 3 runs (42 to 92 atoms): 17 to 100 s each on 16 vCPUs (Intel Xeon).", "HSE06 band edges of Pb₂ZrTiO₆, at listed points and over the zone, in our DFT code (10 atoms): 21 s on 16 vCPUs (AMD EPYC).", "HSE06 band edges of Pb₂ZrTiO₆ over the zone, without and with spin–orbit coupling, each started from r²SCAN, in our DFT code (10 atoms): 351 s on 16 vCPUs (Intel Xeon).", "HSE06 band edges of Ba₂ZrO₄, at listed points and over the zone, in our DFT code (7 atoms): 14 s on 16 vCPUs (AMD EPYC)."]}